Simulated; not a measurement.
{"series": "Ni clusters on Si(111), with one CH₃ on each top Si atom", "what_changes": "the number of atoms", "about": "These values are gathered from the members' own records, and the series may have further members that aren't given here. A pair of members is compared in the methods that have both. The methods disagree on it if two put it in opposite orders, each by more than any stated margin, and it's otherwise too close to tell if one is within that margin. Signs are counted likewise. A percentage is null where the mean size is within the margin. Agreement between methods doesn't show that they're right.", "quantities": [{"quantity": "binding of the last atom, against a lone adatom, in eV", "methods_and_checks": ["Slab DFT in our DFT code, on the lowest flat and heaped clusters that a search with learned potentials and DFT found. Each semilocal method relaxed those, and any hybrid's or VASP's values are single points. A positive binding is a gain. One that breaks or much stretches a bond of the slab counts as reacted, and is used only where no other was found, or where most clusters react. A cluster is heaped if an atom sits on top of others, or stands over 1.2 Å above one and clearly further from the slab, so an upright one counts. Any other is called flat, and can be tilted, puckered or even three-dimensional. Either may be a saddle. This method missed our own marks against measurements. In r²SCAN+rVV10, dimers' binding on metals had a median error of 47% (0.09 eV; always guessing the measured median gives 34%), too strong in 6 of 14, with the right sign in 10 of 11 changes over 0.1 eV. Lone atoms' binding, nearly all on metals, had a median error of 26% (0.53 eV; always guessing the measured median gives 15%), too strong in 21 of 26, with the right sign in 48 of 62 changes over 0.1 eV. Whether the flat cluster of six is the lower gave the observed wetting in 50 of 59 pairs, and wrongly said 'wets' in 9 and 'does not wet' in 0, while guessing that metals alone are wetted gets 50. No nitride, silica or passivated face was among these. The search can miss a form's lowest cluster, and the slab, its mesh or a sheet's cell can be too small. A search of twice the effort from another seed, on 25 random pairs whose surface mostly stays intact, ended over 0.1 eV lower for 8 of 129 structures and as much higher for 1 (by at most 1.2 eV, or 11% of that one's binding against free atoms). It found 6 forms that the first hadn't, and missed 3. With a denser mesh (and a metal one layer thicker) or a wider sheet, the binding per atom of 12 clusters of four against free atoms moved by at most 0.09 eV (2%). Heaped less flat moved by at most 0.11 eV (10% of its mean size), but for one case whose new search missed the lowest heap, by 2.0 eV."], "members": [{"member": "2 atoms", "note": "Its flat form's atoms differ in height by 1.9 Å, so that form isn't a level layer. The cluster that the energies use lies wholly beneath the slab's top layer, so they say nothing of how the metal binds to this surface or wets it. A cluster on top may be only metastable, and bindings can't be compared between metals here. Its own record lists doubts.", "r²SCAN+rVV10": 0.02, "PBEsol": 0.09, "rev-vdW-DF2": 0.08, "HSE06+D3(BJ)": 0.08}, {"member": "3 atoms", "note": "Its flat form's atoms differ in height by 1.7 Å, so that form isn't a level layer. The cluster that the energies use lies wholly beneath the slab's top layer, so they say nothing of how the metal binds to this surface or wets it. A cluster on top may be only metastable, and bindings can't be compared between metals here. Its own record lists doubts.", "r²SCAN+rVV10": 0.41, "PBEsol": 0.41, "rev-vdW-DF2": 0.43}, {"member": "4 atoms", "note": "Its flat form's atoms differ in height by 1.6 Å, so that form isn't a level layer. Its heaped form reaches 0.9 Å deeper than the flat one, into the surface or a hollow of it, and so isn't a mound on top. The cluster that the energies use lies wholly beneath the slab's top layer, so they say nothing of how the metal binds to this surface or wets it. A cluster on top may be only metastable, and bindings can't be compared between metals here. Its own record lists doubts.", "r²SCAN+rVV10": 0.65, "PBEsol": 0.56, "rev-vdW-DF2": 0.63}, {"member": "5 atoms", "note": "Its flat form's atoms differ in height by 1.7 Å, so that form isn't a level layer. The cluster that the energies use lies wholly beneath the slab's top layer, so they say nothing of how the metal binds to this surface or wets it. A cluster on top may be only metastable, and bindings can't be compared between metals here. Its own record lists doubts.", "r²SCAN+rVV10": 0.21, "PBEsol": 0.4, "rev-vdW-DF2": 0.3}, {"member": "6 atoms", "note": "Its flat form's atoms differ in height by 2.0 Å, so that form isn't a level layer. The cluster that the energies use lies wholly beneath the slab's top layer, so they say nothing of how the metal binds to this surface or wets it. A cluster on top may be only metastable, and bindings can't be compared between metals here. Its own record lists doubts.", "r²SCAN+rVV10": 0.57}], "agreement": {"margin": 0.05, "all methods": {"on_each_member's_sign": {"agree": 3, "disagree": 0, "too_close_to_tell": 1}, "on_each_pair's_order": {"agree": 5, "disagree": 0, "too_close_to_tell": 1}}, "PBEsol against r²SCAN+rVV10": {"on_each_member's_sign": {"agree": 3, "disagree": 0, "too_close_to_tell": 1}, "on_each_pair's_order": {"agree": 5, "disagree": 0, "too_close_to_tell": 1}, "mean_difference": 0.0425, "mean_absolute_difference_as_percent_of_the_mean_size": 27.1, "mean_absolute_difference_in_changes_between_members_as_percent_of_their_mean_size": 43.5}, "rev-vdW-DF2 against r²SCAN+rVV10": {"on_each_member's_sign": {"agree": 3, "disagree": 0, "too_close_to_tell": 1}, "on_each_pair's_order": {"agree": 6, "disagree": 0}, "mean_difference": 0.0375, "mean_absolute_difference_as_percent_of_the_mean_size": 14.7, "mean_absolute_difference_in_changes_between_members_as_percent_of_their_mean_size": 17.7}}}, {"quantity": "energy per atom over the bulk metal, in eV", "methods_and_checks": ["Slab DFT in our DFT code, on the lowest flat and heaped clusters that a search with learned potentials and DFT found. Each semilocal method relaxed those, and any hybrid's or VASP's values are single points. A positive binding is a gain. One that breaks or much stretches a bond of the slab counts as reacted, and is used only where no other was found, or where most clusters react. A cluster is heaped if an atom sits on top of others, or stands over 1.2 Å above one and clearly further from the slab, so an upright one counts. Any other is called flat, and can be tilted, puckered or even three-dimensional. Either may be a saddle. This method missed our own marks against measurements. In r²SCAN+rVV10, dimers' binding on metals had a median error of 47% (0.09 eV; always guessing the measured median gives 34%), too strong in 6 of 14, with the right sign in 10 of 11 changes over 0.1 eV. Lone atoms' binding, nearly all on metals, had a median error of 26% (0.53 eV; always guessing the measured median gives 15%), too strong in 21 of 26, with the right sign in 48 of 62 changes over 0.1 eV. Whether the flat cluster of six is the lower gave the observed wetting in 50 of 59 pairs, and wrongly said 'wets' in 9 and 'does not wet' in 0, while guessing that metals alone are wetted gets 50. No nitride, silica or passivated face was among these. The search can miss a form's lowest cluster, and the slab, its mesh or a sheet's cell can be too small. A search of twice the effort from another seed, on 25 random pairs whose surface mostly stays intact, ended over 0.1 eV lower for 8 of 129 structures and as much higher for 1 (by at most 1.2 eV, or 11% of that one's binding against free atoms). It found 6 forms that the first hadn't, and missed 3. With a denser mesh (and a metal one layer thicker) or a wider sheet, the binding per atom of 12 clusters of four against free atoms moved by at most 0.09 eV (2%). Heaped less flat moved by at most 0.11 eV (10% of its mean size), but for one case whose new search missed the lowest heap, by 2.0 eV."], "members": [{"member": "2 atoms", "note": "Its flat form's atoms differ in height by 1.9 Å, so that form isn't a level layer. The cluster that the energies use lies wholly beneath the slab's top layer, so they say nothing of how the metal binds to this surface or wets it. A cluster on top may be only metastable, and bindings can't be compared between metals here. Its own record lists doubts.", "r²SCAN+rVV10": 0.79, "PBEsol": 0.45, "rev-vdW-DF2": 0.77}, {"member": "3 atoms", "note": "Its flat form's atoms differ in height by 1.7 Å, so that form isn't a level layer. The cluster that the energies use lies wholly beneath the slab's top layer, so they say nothing of how the metal binds to this surface or wets it. A cluster on top may be only metastable, and bindings can't be compared between metals here. Its own record lists doubts.", "r²SCAN+rVV10": 0.66, "PBEsol": 0.33, "rev-vdW-DF2": 0.64}, {"member": "4 atoms", "note": "Its flat form's atoms differ in height by 1.6 Å, so that form isn't a level layer. Its heaped form reaches 0.9 Å deeper than the flat one, into the surface or a hollow of it, and so isn't a mound on top. The cluster that the energies use lies wholly beneath the slab's top layer, so they say nothing of how the metal binds to this surface or wets it. A cluster on top may be only metastable, and bindings can't be compared between metals here. Its own record lists doubts.", "r²SCAN+rVV10": 0.53, "PBEsol": 0.23, "rev-vdW-DF2": 0.52}, {"member": "5 atoms", "note": "Its flat form's atoms differ in height by 1.7 Å, so that form isn't a level layer. The cluster that the energies use lies wholly beneath the slab's top layer, so they say nothing of how the metal binds to this surface or wets it. A cluster on top may be only metastable, and bindings can't be compared between metals here. Its own record lists doubts.", "r²SCAN+rVV10": 0.54, "PBEsol": 0.2, "rev-vdW-DF2": 0.52}, {"member": "6 atoms", "note": "Its flat form's atoms differ in height by 2.0 Å, so that form isn't a level layer. The cluster that the energies use lies wholly beneath the slab's top layer, so they say nothing of how the metal binds to this surface or wets it. A cluster on top may be only metastable, and bindings can't be compared between metals here. Its own record lists doubts.", "r²SCAN+rVV10": 0.49}], "agreement": {"margin": 0.04, "all methods": {"on_each_member's_sign": {"agree": 4, "disagree": 0}, "on_each_pair's_order": {"agree": 5, "disagree": 0, "too_close_to_tell": 1}}, "PBEsol against r²SCAN+rVV10": {"on_each_member's_sign": {"agree": 4, "disagree": 0}, "on_each_pair's_order": {"agree": 5, "disagree": 0, "too_close_to_tell": 1}, "mean_difference": -0.328, "mean_absolute_difference_as_percent_of_the_mean_size": 52.0, "mean_absolute_difference_in_changes_between_members_as_percent_of_their_mean_size": 14.4}, "rev-vdW-DF2 against r²SCAN+rVV10": {"on_each_member's_sign": {"agree": 4, "disagree": 0}, "on_each_pair's_order": {"agree": 5, "disagree": 0, "too_close_to_tell": 1}, "mean_difference": -0.0175, "mean_absolute_difference_as_percent_of_the_mean_size": 2.8, "mean_absolute_difference_in_changes_between_members_as_percent_of_their_mean_size": 3.3}}}]}